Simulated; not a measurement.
{"formula": "Ag6TeO6", "space_group": "R-3", "property": "effective masses", "method": {"name": "r²SCAN without spin–orbit coupling or phonons, as the bare bands' conductivity masses, averaged over each edge's carriers at 300 K", "program": "The DFT code and BoltzTraP2 26.3.1"}, "notes": ["A carrier's mass is the harmonic mean over directions.", "The distance to the next band is the least at one k-point, among the states within 0.1 eV of the edge.", "Coordinates of k are in the reciprocal axes of the conventional cell.", "The remaining notes are on the crystal's structure and ground state.", "r²SCAN puts Cu's and Ag's filled d levels too high, so such a compound's gap is typically 0.8 to 1.5 eV too narrow, and can close."], "caution": "Some of these results are doubtful; see the notes after them.", "values": {"electron_mass_mₑ": 0.58, "electron_masses_by_direction_mₑ": {"in the ab plane": 0.52, "along c": 0.74}, "electron_density_of_states_mass_mₑ": 0.58, "effective_density_of_conduction_states_at_300_K_per_cm3": 1.1e+19, "conduction_bottom_at": "Γ", "distance_to_the_next_conduction_band_eV": 3.36, "hole_mass_mₑ": 1.8, "hole_masses_by_direction_mₑ": {"in the ab plane": 1.6, "along c": 2.5}, "hole_density_of_states_mass_mₑ": 7.6, "effective_density_of_valence_states_at_300_K_per_cm3": 5.2e+20, "valence_top_at": "near k = (0.52, 0.25, 0.14)", "distance_to_the_next_valence_band_eV": 0.18}, "structure": {"cell": {"a": 10.262, "c": 6.113}, "sites": [["Ag", "18f", 0.0878, 0.277, 0.6272], ["Te", "3a", 0, 0, 0], ["O", "18f", 0.0869, 0.1768, 0.1897]], "relaxed_in": "r²SCAN", "starting_structure": "a guess, made by putting other elements into another crystal's structure, and relaxing or resizing it with learned potentials"}, "ground_state": {"method": "r²SCAN", "program": "dft", "energy_above_hull_meV_per_atom": 0, "magnetic_order": "none"}, "notes_on_the_results": {"notes": ["The gap of these bands, 0.43 eV, is well under HSE06's with spin–orbit coupling, 1.20, so their edges may be other states than the real ones, or have other shapes.", "The remaining notes are on the crystal's structure and ground state.", "The crystal's relaxation moved far from the starting structure."], "on_the_method": {"known_error": "These bands' gap is far from HSE06's, which our tests don't cover, and a light band's mass can then be off by a factor of two or more."}}, "run_times": {"this_property": ["r²SCAN single point with band energies, 3 runs (13 atoms, 5×5×5 k-mesh): from 10 s (bands at 1 k-point) to 16 s (bands at 50 k-points) on 4 vCPUs (AMD EPYC), summing to 37 s.", "r²SCAN single point with band energies, 4 runs (13 atoms, 5×5×5 k-mesh): from 10 s (bands at 320 k-points) to 18 s (bands at 282 k-points) on 16 vCPUs (AMD EPYC), summing to 59 s.", "BoltzTraP2, band interpolation and Boltzmann transport (13 atoms, 4 bands, 577 irreducible k-points): 33 s on 4 vCPUs (Intel Xeon).", "Together these used 20 vCPU-minutes."]}}